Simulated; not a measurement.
{"series": "Thermal ALD on W(110) from WH2Cp2", "what_changes": "the co-reactant", "about": "These values are gathered from the members' own records, and the series may have further members that aren't given here. A pair of members is compared in the methods that have both. The methods disagree on it if two put it in opposite orders, each by more than any stated margin, and it's otherwise too close to tell if one is within that margin. Signs are counted likewise. A percentage is null where the mean size is within the margin. Agreement between methods doesn't show that they're right.", "quantities": [{"quantity": "the lowest temperature at which the film grows, limited or not, in K", "methods_and_checks": ["Our own mean-field simulations of thermal ALD on one face of the film, every 25 °C from 50 to 650 °C, with rate constants from plane-wave DFT: rev-vdW-DF2's structures and vibrations, and each functional's single points. Doses are 10 Pa of the precursor for 2 s and 100 Pa of each co-reactant for 10 s. optB88-vdW is close kin to rev-vdW-DF2, and RPBE has no dispersion, which can give a molecule a false barrier to landing. The model has only the film's own surface and buries free carbon only where a quantity says so, so it can miss the decomposition that ends a real window. It assumes that by-products never return, so that an uphill cycle can run, that a dose of Si or B limits itself, and that just one layer of a compound film can react in a cycle, and mixes freely. It also assumes that H and a co-reactant's own species don't crowd the precursor's, though in DFT's layers they do. Many windows rest on that, so a note gives rev-vdW-DF2's value with shared crowding where it differs. Each cycle has its own list of steps, whose choice can change a carbon-bearing precursor's growth hundreds of times, and decide whether there is any. A full layer can jam, since a step's products need their whole size in it, which can give a false lack of growth. Growth can be very sensitive to those sizes: making one residue 7% smaller cut one cycle's a hundredfold, and giving fragments that differ only in H their own sizes, in place of one, moved some onsets by over 200 K, in several functionals alike. Growth counts as the film's where it's near its composition, the precursor doesn't go on depositing with its residues, and no one foreign solid stays favoured, with over one atom a nm² of its foreign elements on the face, through all the doses (in unlimited growth, the precursor's) of the last cycle, or of most of the last ones where they swing. One usually is after some dose, so a real film may be impure. Growth doesn't count as self-limited where a longer dose of the precursor, or of a co-reactant with Al or Zn, was found to raise the deposit steeply, to several layers. All four functionals put every checked deposition from a halide, a carbonyl or RuO4 too far uphill, by about half of its enthalpy's mean size, so a lack of growth, or etching, may be false even where they agree. This model missed our pass mark against published processes (70% of each outcome right, and temperatures within 50 K, better than guessing their median and 75% in order). So did an earlier version, whose cases guided its changes. It ran at its own doses, on flat faces, and is fitted to no case, but wasn't built blind to any. Growth counted, self-limited or not, at any temperature that the paper tried, unless one foreign solid stayed favoured. The figures are rev-vdW-DF2's. Its new cases are too few for a pass. Of 6 processes that grew the metal, it grew it in 3, but all of those are just old cases with one more dose. In 6 that grew an oxide or a nitride, it grew no metal, but nothing else either. For 7 precursors, its temperatures of decomposition were a mean 219 K from the published ones (42% of the absolute temperature; +162 K with its sign), or 120 K (23%; +40 K) if their carbon can become graphite, against 85 K for guessing their median. Many of the published ones are only upper bounds, and one is disputed. On the old cases, which are no test of the changes, it grew the metal in 19 of the 24 that did (RPBE in 4, and rev-vdW-DF2 in 2 if every adsorbate crowds every other), and wrongly in 3 of the 11 that didn't. It was off by 78 K (16%; +58 K) in 18 lowest reported temperatures of growth, against 47 K for guessing, and by 267 K (50%; +255 K) in 8 of decomposition, or 126 K (24%; +37 K) with graphite, against 86 K. Temperatures outside 50 to 650 °C count as those ends, and without graphite 9 of the 15 precursors didn't decompose below 650 °C. Most of the processes that grew the metal burn the ligands of Ru, Rh or Ir, and none confirms the model's growth from a chloride, or of a silicide or an aluminide. The model also missed our pass mark on published processes for Co, Cu, Ni, Pt, W and four nitrides, with no silicide or aluminide among them. They were listed beforehand, but the model was then changed after runs on closely related cycles, and a few weren't calculated. In rev-vdW-DF2 it grew the metal in 13 of 15 that did (7 if every adsorbate crowds every other, and 4 in RPBE), though two of those were only a Cu precursor's own decomposition. The count stayed at 13 until more of nitrogen's steps were added, which made it 14, but that came after these results had been seen, so the gain is no test. It grew the metal in just 2 of 12 more that had been set aside as poorer tests. It grew a conducting nitride in 2 of 10 that did, and only from 450 °C. Of 28 that gave an oxide, another nitride or nothing, it wrongly grew the conductor in 11 (4 with that crowding), and nothing in 14. With O₂ or O₃ as the only co-reactant, all 12 processes of Co, Cu, Ni and W really gave oxides, but it gave the metal in 7. It was off by a mean 122 K (23% of the absolute temperature; +89 K with its sign) in 11 lowest reported temperatures of growth, most of all on the nitrides, against 79 K for guessing their median. In 11 temperatures of decomposition, many only bounds and none on Cu or Ni, it was off by 264 K (51%; +264 K), or 135 K (26%; +84 K) with graphite, against 66 K. Those figures count as 650 °C the 2 that didn't grow below that, and the 7 that didn't decompose (1 with graphite)."], "members": [{"member": "(CH3)2NNH2", "note": "None up to 923 K in rev-vdW-DF2, r²SCAN+rVV10, optB88-vdW and RPBE. As the precursor lands, a ligand already lets go of much of its hold on the metal, so its binding includes that, and its first barriers aren't those of the whole molecule. Whether a search finds such a form is partly chance, and can make similar precursors' binding differ by over 2 eV. The precursor's carbon has no sink in the model's main runs, so any that stays shuts the face, and limits the growth by assumption. A lack of deposition by the precursor alone, or a window's upper end, is therefore no sign that it's stable. In the other limit, if its carbon can also become graphite with no barrier, which may be too easy, the precursor alone first goes on depositing at 150 °C in rev-vdW-DF2. Only bare C atoms and chains become graphite, so any other fragments can jam the face, and delay that by over 100 K."}, {"member": "(CH3)3CNH2", "note": "None up to 923 K in rev-vdW-DF2, r²SCAN+rVV10, optB88-vdW and RPBE. As the precursor lands, a ligand already lets go of much of its hold on the metal, so its binding includes that, and its first barriers aren't those of the whole molecule. Whether a search finds such a form is partly chance, and can make similar precursors' binding differ by over 2 eV. The precursor's carbon has no sink in the model's main runs, so any that stays shuts the face, and limits the growth by assumption. A lack of deposition by the precursor alone, or a window's upper end, is therefore no sign that it's stable. In the other limit, if its carbon can also become graphite with no barrier, which may be too easy, the precursor alone first goes on depositing at 150 °C in rev-vdW-DF2. Only bare C atoms and chains become graphite, so any other fragments can jam the face, and delay that by over 100 K."}, {"member": "CH3CH(CH3)OH", "note": "None up to 923 K in rev-vdW-DF2, r²SCAN+rVV10, optB88-vdW and RPBE. As the precursor lands, a ligand already lets go of much of its hold on the metal, so its binding includes that, and its first barriers aren't those of the whole molecule. Whether a search finds such a form is partly chance, and can make similar precursors' binding differ by over 2 eV. The precursor's carbon has no sink in the model's main runs, so any that stays shuts the face, and limits the growth by assumption. A lack of deposition by the precursor alone, or a window's upper end, is therefore no sign that it's stable. In the other limit, if its carbon can also become graphite with no barrier, which may be too easy, the precursor alone first goes on depositing at 150 °C in rev-vdW-DF2. Only bare C atoms and chains become graphite, so any other fragments can jam the face, and delay that by over 100 K."}, {"member": "CH3CH2I and then H2", "note": "None up to 923 K in rev-vdW-DF2, r²SCAN+rVV10, optB88-vdW and RPBE. The cycles already deposit from 823 K in RPBE (solid WC), and only the favouring of that solid keeps this from counting. How much of it would form wasn't calculated. As the precursor lands, a ligand already lets go of much of its hold on the metal, so its binding includes that, and its first barriers aren't those of the whole molecule. Whether a search finds such a form is partly chance, and can make similar precursors' binding differ by over 2 eV. The precursor's carbon has no sink in the model's main runs, so any that stays shuts the face, and limits the growth by assumption. A lack of deposition by the precursor alone, or a window's upper end, is therefore no sign that it's stable. In the other limit, if its carbon can also become graphite with no barrier, which may be too easy, the precursor alone first goes on depositing at 150 °C in rev-vdW-DF2. Only bare C atoms and chains become graphite, so any other fragments can jam the face, and delay that by over 100 K."}, {"member": "CH3CH2OH", "note": "None up to 923 K in rev-vdW-DF2, r²SCAN+rVV10, optB88-vdW and RPBE. As the precursor lands, a ligand already lets go of much of its hold on the metal, so its binding includes that, and its first barriers aren't those of the whole molecule. Whether a search finds such a form is partly chance, and can make similar precursors' binding differ by over 2 eV. The precursor's carbon has no sink in the model's main runs, so any that stays shuts the face, and limits the growth by assumption. A lack of deposition by the precursor alone, or a window's upper end, is therefore no sign that it's stable. In the other limit, if its carbon can also become graphite with no barrier, which may be too easy, the precursor alone first goes on depositing at 150 °C in rev-vdW-DF2. Only bare C atoms and chains become graphite, so any other fragments can jam the face, and delay that by over 100 K."}, {"member": "CH3OH", "note": "None up to 923 K in rev-vdW-DF2, r²SCAN+rVV10, optB88-vdW and RPBE. As the precursor lands, a ligand already lets go of much of its hold on the metal, so its binding includes that, and its first barriers aren't those of the whole molecule. Whether a search finds such a form is partly chance, and can make similar precursors' binding differ by over 2 eV. The precursor's carbon has no sink in the model's main runs, so any that stays shuts the face, and limits the growth by assumption. A lack of deposition by the precursor alone, or a window's upper end, is therefore no sign that it's stable. In the other limit, if its carbon can also become graphite with no barrier, which may be too easy, the precursor alone first goes on depositing at 150 °C in rev-vdW-DF2. Only bare C atoms and chains become graphite, so any other fragments can jam the face, and delay that by over 100 K."}, {"member": "H2", "note": "None up to 923 K in rev-vdW-DF2, r²SCAN+rVV10, optB88-vdW and RPBE. The cycles already deposit from 823 K in RPBE (solid WC), and only the favouring of that solid keeps this from counting. How much of it would form wasn't calculated. As the precursor lands, a ligand already lets go of much of its hold on the metal, so its binding includes that, and its first barriers aren't those of the whole molecule. Whether a search finds such a form is partly chance, and can make similar precursors' binding differ by over 2 eV. The precursor's carbon has no sink in the model's main runs, so any that stays shuts the face, and limits the growth by assumption. A lack of deposition by the precursor alone, or a window's upper end, is therefore no sign that it's stable. In the other limit, if its carbon can also become graphite with no barrier, which may be too easy, the precursor alone first goes on depositing at 150 °C in rev-vdW-DF2. Only bare C atoms and chains become graphite, so any other fragments can jam the face, and delay that by over 100 K."}, {"member": "H2O", "note": "With shared crowding, none. The cycles already deposit from 673 K in rev-vdW-DF2 (solid WC), 723 K in r²SCAN+rVV10 (solid WC), 673 K in optB88-vdW (solid WC) and 723 K in RPBE (solid WC), and only the favouring of that solid keeps this from counting. How much of it would form wasn't calculated. As the precursor lands, a ligand already lets go of much of its hold on the metal, so its binding includes that, and its first barriers aren't those of the whole molecule. Whether a search finds such a form is partly chance, and can make similar precursors' binding differ by over 2 eV. The precursor's carbon has no sink in the model's main runs, so any that stays shuts the face, and limits the growth by assumption. A lack of deposition by the precursor alone, or a window's upper end, is therefore no sign that it's stable. In the other limit, if its carbon can also become graphite with no barrier, which may be too easy, the precursor alone first goes on depositing at 150 °C in rev-vdW-DF2. Only bare C atoms and chains become graphite, so any other fragments can jam the face, and delay that by over 100 K. At 350 to 400 °C in optB88-vdW the cycles don't settle, but swing, and their mean is given. Such swings need the model's uniform layer, and may not be real. Near or below the simulated amounts of O*, DFT's layers rebuild the face or react, so their saturation is unsure, and a real face may go on reacting.", "rev-vdW-DF2": 723.0, "r²SCAN+rVV10": 773.0, "optB88-vdW": 723.0, "RPBE": 798.0}, {"member": "H2O2", "note": "With shared crowding, none. The cycles already deposit from 548 K in rev-vdW-DF2 (solid W17O47), 598 K in r²SCAN+rVV10 (solid W17O47), 548 K in optB88-vdW (solid W17O47) and 473 K in RPBE (solid W17O47), and only the favouring of that solid keeps this from counting. How much of it would form wasn't calculated. At 350 °C rev-vdW-DF2 favours solid C after WH2Cp2, by 1.22 eV an atom; and W17O47 after H2O2, by 1.54 eV an atom. The model keeps such atoms on top, for another dose to remove, so a real film may be less pure, or that solid. As the precursor lands, a ligand already lets go of much of its hold on the metal, so its binding includes that, and its first barriers aren't those of the whole molecule. Whether a search finds such a form is partly chance, and can make similar precursors' binding differ by over 2 eV. The precursor's carbon has no sink in the model's main runs, so any that stays shuts the face, and limits the growth by assumption. A lack of deposition by the precursor alone, or a window's upper end, is therefore no sign that it's stable. In the other limit, if its carbon can also become graphite with no barrier, which may be too easy, the precursor alone first goes on depositing at 150 °C in rev-vdW-DF2. Only bare C atoms and chains become graphite, so any other fragments can jam the face, and delay that by over 100 K. Near or below the simulated amounts of O*, DFT's layers rebuild the face or react, so their saturation is unsure, and a real face may go on reacting.", "rev-vdW-DF2": 573.0, "r²SCAN+rVV10": 673.0, "optB88-vdW": 598.0, "RPBE": 598.0}, {"member": "HCHO", "note": "None up to 923 K in rev-vdW-DF2, r²SCAN+rVV10, optB88-vdW and RPBE. The cycles already deposit from 773 K in rev-vdW-DF2 (solid C), 848 K in r²SCAN+rVV10 (solid C) and 748 K in optB88-vdW (solid C), and only the favouring of that solid keeps this from counting. How much of it would form wasn't calculated. As the precursor lands, a ligand already lets go of much of its hold on the metal, so its binding includes that, and its first barriers aren't those of the whole molecule. Whether a search finds such a form is partly chance, and can make similar precursors' binding differ by over 2 eV. The precursor's carbon has no sink in the model's main runs, so any that stays shuts the face, and limits the growth by assumption. A lack of deposition by the precursor alone, or a window's upper end, is therefore no sign that it's stable. In the other limit, if its carbon can also become graphite with no barrier, which may be too easy, the precursor alone first goes on depositing at 150 °C in rev-vdW-DF2. Only bare C atoms and chains become graphite, so any other fragments can jam the face, and delay that by over 100 K. Near or below the simulated amounts of O*, DFT's layers rebuild the face or react, so their saturation is unsure, and a real face may go on reacting."}, {"member": "HCOOH", "note": "With shared crowding, none. At 575 °C rev-vdW-DF2 favours solid C after WH2Cp2, by 0.50 eV an atom; and W17O47 after HCOOH, by 0.76 eV an atom. The model keeps such atoms on top, for another dose to remove, so a real film may be less pure, or that solid. As the precursor lands, a ligand already lets go of much of its hold on the metal, so its binding includes that, and its first barriers aren't those of the whole molecule. Whether a search finds such a form is partly chance, and can make similar precursors' binding differ by over 2 eV. The precursor's carbon has no sink in the model's main runs, so any that stays shuts the face, and limits the growth by assumption. A lack of deposition by the precursor alone, or a window's upper end, is therefore no sign that it's stable. In the other limit, if its carbon can also become graphite with no barrier, which may be too easy, the precursor alone first goes on depositing at 150 °C in rev-vdW-DF2. Only bare C atoms and chains become graphite, so any other fragments can jam the face, and delay that by over 100 K. Near or below the simulated amounts of O*, DFT's layers rebuild the face or react, so their saturation is unsure, and a real face may go on reacting.", "rev-vdW-DF2": 848.0, "r²SCAN+rVV10": 873.0, "optB88-vdW": 848.0, "RPBE": 823.0}, {"member": "HI and then H2", "note": "None up to 923 K in rev-vdW-DF2, r²SCAN+rVV10, optB88-vdW and RPBE. The cycles already deposit from 823 K in RPBE (solid WC), and only the favouring of that solid keeps this from counting. How much of it would form wasn't calculated. As the precursor lands, a ligand already lets go of much of its hold on the metal, so its binding includes that, and its first barriers aren't those of the whole molecule. Whether a search finds such a form is partly chance, and can make similar precursors' binding differ by over 2 eV. The precursor's carbon has no sink in the model's main runs, so any that stays shuts the face, and limits the growth by assumption. A lack of deposition by the precursor alone, or a window's upper end, is therefore no sign that it's stable. In the other limit, if its carbon can also become graphite with no barrier, which may be too easy, the precursor alone first goes on depositing at 150 °C in rev-vdW-DF2. Only bare C atoms and chains become graphite, so any other fragments can jam the face, and delay that by over 100 K."}, {"member": "N2H4", "note": "None up to 923 K in rev-vdW-DF2, r²SCAN+rVV10, optB88-vdW and RPBE. With shared crowding, 873 K. The cycles already deposit from 898 K in rev-vdW-DF2 (solid WC), 848 K in optB88-vdW (solid WC) and 873 K in RPBE (solid WC), and only the favouring of that solid keeps this from counting. How much of it would form wasn't calculated. As the precursor lands, a ligand already lets go of much of its hold on the metal, so its binding includes that, and its first barriers aren't those of the whole molecule. Whether a search finds such a form is partly chance, and can make similar precursors' binding differ by over 2 eV. The precursor's carbon has no sink in the model's main runs, so any that stays shuts the face, and limits the growth by assumption. A lack of deposition by the precursor alone, or a window's upper end, is therefore no sign that it's stable. In the other limit, if its carbon can also become graphite with no barrier, which may be too easy, the precursor alone first goes on depositing at 150 °C in rev-vdW-DF2. Only bare C atoms and chains become graphite, so any other fragments can jam the face, and delay that by over 100 K. Near or below the simulated amounts of NH* and N*, DFT's layers rebuild the face or react, so their saturation is unsure, and a real face may go on reacting."}, {"member": "N2O", "note": "With shared crowding, none. The cycles already deposit from 548 K in rev-vdW-DF2 (solid W17O47), 598 K in r²SCAN+rVV10 (solid W17O47), 548 K in optB88-vdW (solid W17O47) and 473 K in RPBE (solid W17O47), and only the favouring of that solid keeps this from counting. How much of it would form wasn't calculated. At 350 °C rev-vdW-DF2 favours solid C after WH2Cp2, by 1.22 eV an atom; and W17O47 after N2O, by 1.70 eV an atom. The model keeps such atoms on top, for another dose to remove, so a real film may be less pure, or that solid. As the precursor lands, a ligand already lets go of much of its hold on the metal, so its binding includes that, and its first barriers aren't those of the whole molecule. Whether a search finds such a form is partly chance, and can make similar precursors' binding differ by over 2 eV. The precursor's carbon has no sink in the model's main runs, so any that stays shuts the face, and limits the growth by assumption. A lack of deposition by the precursor alone, or a window's upper end, is therefore no sign that it's stable. In the other limit, if its carbon can also become graphite with no barrier, which may be too easy, the precursor alone first goes on depositing at 150 °C in rev-vdW-DF2. Only bare C atoms and chains become graphite, so any other fragments can jam the face, and delay that by over 100 K. Near or below the simulated amounts of O*, DFT's layers rebuild the face or react, so their saturation is unsure, and a real face may go on reacting.", "rev-vdW-DF2": 573.0, "r²SCAN+rVV10": 673.0, "optB88-vdW": 598.0, "RPBE": 598.0}, {"member": "NH3", "note": "None up to 923 K in rev-vdW-DF2, r²SCAN+rVV10, optB88-vdW and RPBE. As the precursor lands, a ligand already lets go of much of its hold on the metal, so its binding includes that, and its first barriers aren't those of the whole molecule. Whether a search finds such a form is partly chance, and can make similar precursors' binding differ by over 2 eV. The precursor's carbon has no sink in the model's main runs, so any that stays shuts the face, and limits the growth by assumption. A lack of deposition by the precursor alone, or a window's upper end, is therefore no sign that it's stable. In the other limit, if its carbon can also become graphite with no barrier, which may be too easy, the precursor alone first goes on depositing at 150 °C in rev-vdW-DF2. Only bare C atoms and chains become graphite, so any other fragments can jam the face, and delay that by over 100 K. Near or below the simulated amounts of NH* and N*, DFT's layers rebuild the face or react, so their saturation is unsure, and a real face may go on reacting."}, {"member": "NH3 and then H2", "note": "None up to 923 K in rev-vdW-DF2, r²SCAN+rVV10, optB88-vdW and RPBE. The cycles already deposit from 823 K in RPBE (solid WC), and only the favouring of that solid keeps this from counting. How much of it would form wasn't calculated. As the precursor lands, a ligand already lets go of much of its hold on the metal, so its binding includes that, and its first barriers aren't those of the whole molecule. Whether a search finds such a form is partly chance, and can make similar precursors' binding differ by over 2 eV. The precursor's carbon has no sink in the model's main runs, so any that stays shuts the face, and limits the growth by assumption. A lack of deposition by the precursor alone, or a window's upper end, is therefore no sign that it's stable. In the other limit, if its carbon can also become graphite with no barrier, which may be too easy, the precursor alone first goes on depositing at 150 °C in rev-vdW-DF2. Only bare C atoms and chains become graphite, so any other fragments can jam the face, and delay that by over 100 K. Near or below the simulated amounts of NH* and N*, DFT's layers rebuild the face or react, so their saturation is unsure, and a real face may go on reacting."}, {"member": "O2", "note": "With shared crowding, none. The cycles already deposit from 548 K in rev-vdW-DF2 (solid W17O47), 598 K in r²SCAN+rVV10 (solid W17O47), 548 K in optB88-vdW (solid W17O47) and 473 K in RPBE (solid W17O47), and only the favouring of that solid keeps this from counting. How much of it would form wasn't calculated. At 350 °C rev-vdW-DF2 favours solid C after WH2Cp2, by 1.22 eV an atom; and W17O47 after O2, by 1.70 eV an atom. The model keeps such atoms on top, for another dose to remove, so a real film may be less pure, or that solid. With O2 or O3 alone, all 12 checked published processes of Co, Cu, Ni and W gave oxides, which can't grow in these cycles, so the growth of metallic W is probably false. As the precursor lands, a ligand already lets go of much of its hold on the metal, so its binding includes that, and its first barriers aren't those of the whole molecule. Whether a search finds such a form is partly chance, and can make similar precursors' binding differ by over 2 eV. The precursor's carbon has no sink in the model's main runs, so any that stays shuts the face, and limits the growth by assumption. A lack of deposition by the precursor alone, or a window's upper end, is therefore no sign that it's stable. In the other limit, if its carbon can also become graphite with no barrier, which may be too easy, the precursor alone first goes on depositing at 150 °C in rev-vdW-DF2. Only bare C atoms and chains become graphite, so any other fragments can jam the face, and delay that by over 100 K. Near or below the simulated amounts of O*, DFT's layers rebuild the face or react, so their saturation is unsure, and a real face may go on reacting.", "rev-vdW-DF2": 573.0, "r²SCAN+rVV10": 673.0, "optB88-vdW": 598.0, "RPBE": 598.0}, {"member": "O2 and then CH3OH", "note": "With shared crowding, none. The cycles already deposit from 398 K in optB88-vdW (solid W17O47), and only the favouring of that solid keeps this from counting. How much of it would form wasn't calculated. At 175 °C rev-vdW-DF2 favours solid C after WH2Cp2, by 0.80 eV an atom; and W17O47 after O2, by 1.86 eV an atom; and WC after CH3OH, by 0.35 eV an atom. The model keeps such atoms on top, for another dose to remove, so a real film may be less pure, or that solid. As the precursor lands, a ligand already lets go of much of its hold on the metal, so its binding includes that, and its first barriers aren't those of the whole molecule. Whether a search finds such a form is partly chance, and can make similar precursors' binding differ by over 2 eV. The precursor's carbon has no sink in the model's main runs, so any that stays shuts the face, and limits the growth by assumption. A lack of deposition by the precursor alone, or a window's upper end, is therefore no sign that it's stable. In the other limit, if its carbon can also become graphite with no barrier, which may be too easy, the precursor alone first goes on depositing at 150 °C in rev-vdW-DF2. Only bare C atoms and chains become graphite, so any other fragments can jam the face, and delay that by over 100 K. Near or below the simulated amounts of O*, DFT's layers rebuild the face or react, so their saturation is unsure, and a real face may go on reacting.", "rev-vdW-DF2": 398.0, "r²SCAN+rVV10": 423.0, "optB88-vdW": 723.0, "RPBE": 398.0}, {"member": "O2 and then H2", "note": "With shared crowding, none. The cycles already deposit from 523 K in rev-vdW-DF2 (solid W17O47), 573 K in r²SCAN+rVV10 (solid W17O47), 548 K in optB88-vdW (solid W17O47) and 423 K in RPBE (solid W17O47), and only the favouring of that solid keeps this from counting. How much of it would form wasn't calculated. At 350 °C rev-vdW-DF2 favours solid C after WH2Cp2, by 1.41 eV an atom; and W17O47 after O2, by 1.70 eV an atom; and W17O47 after H2, by 0.49 eV an atom. The model keeps such atoms on top, for another dose to remove, so a real film may be less pure, or that solid. As the precursor lands, a ligand already lets go of much of its hold on the metal, so its binding includes that, and its first barriers aren't those of the whole molecule. Whether a search finds such a form is partly chance, and can make similar precursors' binding differ by over 2 eV. The precursor's carbon has no sink in the model's main runs, so any that stays shuts the face, and limits the growth by assumption. A lack of deposition by the precursor alone, or a window's upper end, is therefore no sign that it's stable. In the other limit, if its carbon can also become graphite with no barrier, which may be too easy, the precursor alone first goes on depositing at 150 °C in rev-vdW-DF2. Only bare C atoms and chains become graphite, so any other fragments can jam the face, and delay that by over 100 K. Near or below the simulated amounts of O*, DFT's layers rebuild the face or react, so their saturation is unsure, and a real face may go on reacting.", "rev-vdW-DF2": 573.0, "r²SCAN+rVV10": 648.0, "optB88-vdW": 573.0, "RPBE": 598.0}, {"member": "O2 and then NH3", "note": "With shared crowding, none. The cycles already deposit from 548 K in rev-vdW-DF2 (solid W17O47), 598 K in r²SCAN+rVV10 (solid W17O47), 548 K in optB88-vdW (solid W17O47) and 473 K in RPBE (solid W17O47), and only the favouring of that solid keeps this from counting. How much of it would form wasn't calculated. At 350 °C rev-vdW-DF2 favours solid C after WH2Cp2, by 1.22 eV an atom; and W17O47 after O2, by 1.70 eV an atom; and W17O47 after NH3, by 1.40 eV an atom. The model keeps such atoms on top, for another dose to remove, so a real film may be less pure, or that solid. As the precursor lands, a ligand already lets go of much of its hold on the metal, so its binding includes that, and its first barriers aren't those of the whole molecule. Whether a search finds such a form is partly chance, and can make similar precursors' binding differ by over 2 eV. The precursor's carbon has no sink in the model's main runs, so any that stays shuts the face, and limits the growth by assumption. A lack of deposition by the precursor alone, or a window's upper end, is therefore no sign that it's stable. In the other limit, if its carbon can also become graphite with no barrier, which may be too easy, the precursor alone first goes on depositing at 150 °C in rev-vdW-DF2. Only bare C atoms and chains become graphite, so any other fragments can jam the face, and delay that by over 100 K. Near or below the simulated amounts of O*, DFT's layers rebuild the face or react, so their saturation is unsure, and a real face may go on reacting.", "rev-vdW-DF2": 573.0, "r²SCAN+rVV10": 673.0, "optB88-vdW": 598.0, "RPBE": 598.0}, {"member": "O3", "note": "With shared crowding, none. The cycles already deposit from 548 K in rev-vdW-DF2 (solid W17O47), 598 K in r²SCAN+rVV10 (solid W17O47), 548 K in optB88-vdW (solid W17O47) and 473 K in RPBE (solid W17O47), and only the favouring of that solid keeps this from counting. How much of it would form wasn't calculated. At 350 °C rev-vdW-DF2 favours solid C after WH2Cp2, by 1.22 eV an atom; and W17O47 after O3, by 1.85 eV an atom. The model keeps such atoms on top, for another dose to remove, so a real film may be less pure, or that solid. With O2 or O3 alone, all 12 checked published processes of Co, Cu, Ni and W gave oxides, which can't grow in these cycles, so the growth of metallic W is probably false. As the precursor lands, a ligand already lets go of much of its hold on the metal, so its binding includes that, and its first barriers aren't those of the whole molecule. Whether a search finds such a form is partly chance, and can make similar precursors' binding differ by over 2 eV. The precursor's carbon has no sink in the model's main runs, so any that stays shuts the face, and limits the growth by assumption. A lack of deposition by the precursor alone, or a window's upper end, is therefore no sign that it's stable. In the other limit, if its carbon can also become graphite with no barrier, which may be too easy, the precursor alone first goes on depositing at 150 °C in rev-vdW-DF2. Only bare C atoms and chains become graphite, so any other fragments can jam the face, and delay that by over 100 K. Near or below the simulated amounts of O*, DFT's layers rebuild the face or react, so their saturation is unsure, and a real face may go on reacting.", "rev-vdW-DF2": 573.0, "r²SCAN+rVV10": 673.0, "optB88-vdW": 598.0, "RPBE": 598.0}, {"member": "O3 and then H2", "note": "With shared crowding, none. The cycles already deposit from 523 K in rev-vdW-DF2 (solid W17O47), 573 K in r²SCAN+rVV10 (solid W17O47), 548 K in optB88-vdW (solid W17O47) and 423 K in RPBE (solid W17O47), and only the favouring of that solid keeps this from counting. How much of it would form wasn't calculated. At 350 °C rev-vdW-DF2 favours solid C after WH2Cp2, by 1.41 eV an atom; and W17O47 after O3, by 1.85 eV an atom; and W17O47 after H2, by 0.49 eV an atom. The model keeps such atoms on top, for another dose to remove, so a real film may be less pure, or that solid. As the precursor lands, a ligand already lets go of much of its hold on the metal, so its binding includes that, and its first barriers aren't those of the whole molecule. Whether a search finds such a form is partly chance, and can make similar precursors' binding differ by over 2 eV. The precursor's carbon has no sink in the model's main runs, so any that stays shuts the face, and limits the growth by assumption. A lack of deposition by the precursor alone, or a window's upper end, is therefore no sign that it's stable. In the other limit, if its carbon can also become graphite with no barrier, which may be too easy, the precursor alone first goes on depositing at 150 °C in rev-vdW-DF2. Only bare C atoms and chains become graphite, so any other fragments can jam the face, and delay that by over 100 K. Near or below the simulated amounts of O*, DFT's layers rebuild the face or react, so their saturation is unsure, and a real face may go on reacting.", "rev-vdW-DF2": 573.0, "r²SCAN+rVV10": 648.0, "optB88-vdW": 573.0, "RPBE": 598.0}, {"member": "chd", "note": "None up to 923 K in rev-vdW-DF2, r²SCAN+rVV10, optB88-vdW and RPBE. As the precursor lands, a ligand already lets go of much of its hold on the metal, so its binding includes that, and its first barriers aren't those of the whole molecule. Whether a search finds such a form is partly chance, and can make similar precursors' binding differ by over 2 eV. The precursor's carbon has no sink in the model's main runs, so any that stays shuts the face, and limits the growth by assumption. A lack of deposition by the precursor alone, or a window's upper end, is therefore no sign that it's stable. In the other limit, if its carbon can also become graphite with no barrier, which may be too easy, the precursor alone first goes on depositing at 150 °C in rev-vdW-DF2. Only bare C atoms and chains become graphite, so any other fragments can jam the face, and delay that by over 100 K."}], "agreement": {"margin": 25.0, "all methods but RPBE": {"on_each_member's_sign": {"agree": 10, "disagree": 0}, "on_each_pair's_order": {"agree": 16, "disagree": 7, "too_close_to_tell": 22}}, "all methods": {"on_each_member's_sign": {"agree": 10, "disagree": 0}, "on_each_pair's_order": {"agree": 15, "disagree": 7, "too_close_to_tell": 23}}, "r²SCAN+rVV10 against rev-vdW-DF2": {"on_each_member's_sign": {"agree": 10, "disagree": 0}, "on_each_pair's_order": {"agree": 24, "disagree": 0, "too_close_to_tell": 21}, "mean_difference": 75.0, "mean_absolute_difference_as_percent_of_the_mean_size": 12.5, "mean_absolute_difference_in_changes_between_members_as_percent_of_their_mean_size": 30.4}, "optB88-vdW against rev-vdW-DF2": {"on_each_member's_sign": {"agree": 10, "disagree": 0}, "on_each_pair's_order": {"agree": 16, "disagree": 7, "too_close_to_tell": 22}, "mean_difference": 45.0, "mean_absolute_difference_as_percent_of_the_mean_size": 7.5, "mean_absolute_difference_in_changes_between_members_as_percent_of_their_mean_size": 64.7}, "RPBE against rev-vdW-DF2": {"on_each_member's_sign": {"agree": 10, "disagree": 0}, "on_each_pair's_order": {"agree": 23, "disagree": 0, "too_close_to_tell": 22}, "mean_difference": 22.5, "mean_absolute_difference_as_percent_of_the_mean_size": 4.6, "mean_absolute_difference_in_changes_between_members_as_percent_of_their_mean_size": 21.1}}}, {"quantity": "the width of the film's window of self-limited growth up to 400 °C, in K (25 for each temperature in it)", "methods_and_checks": ["Our own mean-field simulations of thermal ALD on one face of the film, every 25 °C from 50 to 650 °C, with rate constants from plane-wave DFT: rev-vdW-DF2's structures and vibrations, and each functional's single points. Doses are 10 Pa of the precursor for 2 s and 100 Pa of each co-reactant for 10 s. optB88-vdW is close kin to rev-vdW-DF2, and RPBE has no dispersion, which can give a molecule a false barrier to landing. The model has only the film's own surface and buries free carbon only where a quantity says so, so it can miss the decomposition that ends a real window. It assumes that by-products never return, so that an uphill cycle can run, that a dose of Si or B limits itself, and that just one layer of a compound film can react in a cycle, and mixes freely. It also assumes that H and a co-reactant's own species don't crowd the precursor's, though in DFT's layers they do. Many windows rest on that, so a note gives rev-vdW-DF2's value with shared crowding where it differs. Each cycle has its own list of steps, whose choice can change a carbon-bearing precursor's growth hundreds of times, and decide whether there is any. A full layer can jam, since a step's products need their whole size in it, which can give a false lack of growth. Growth can be very sensitive to those sizes: making one residue 7% smaller cut one cycle's a hundredfold, and giving fragments that differ only in H their own sizes, in place of one, moved some onsets by over 200 K, in several functionals alike. Growth counts as the film's where it's near its composition, the precursor doesn't go on depositing with its residues, and no one foreign solid stays favoured, with over one atom a nm² of its foreign elements on the face, through all the doses (in unlimited growth, the precursor's) of the last cycle, or of most of the last ones where they swing. One usually is after some dose, so a real film may be impure. Growth doesn't count as self-limited where a longer dose of the precursor, or of a co-reactant with Al or Zn, was found to raise the deposit steeply, to several layers. All four functionals put every checked deposition from a halide, a carbonyl or RuO4 too far uphill, by about half of its enthalpy's mean size, so a lack of growth, or etching, may be false even where they agree. This model missed our pass mark against published processes (70% of each outcome right, and temperatures within 50 K, better than guessing their median and 75% in order). So did an earlier version, whose cases guided its changes. It ran at its own doses, on flat faces, and is fitted to no case, but wasn't built blind to any. Growth counted, self-limited or not, at any temperature that the paper tried, unless one foreign solid stayed favoured. The figures are rev-vdW-DF2's. Its new cases are too few for a pass. Of 6 processes that grew the metal, it grew it in 3, but all of those are just old cases with one more dose. In 6 that grew an oxide or a nitride, it grew no metal, but nothing else either. For 7 precursors, its temperatures of decomposition were a mean 219 K from the published ones (42% of the absolute temperature; +162 K with its sign), or 120 K (23%; +40 K) if their carbon can become graphite, against 85 K for guessing their median. Many of the published ones are only upper bounds, and one is disputed. On the old cases, which are no test of the changes, it grew the metal in 19 of the 24 that did (RPBE in 4, and rev-vdW-DF2 in 2 if every adsorbate crowds every other), and wrongly in 3 of the 11 that didn't. It was off by 78 K (16%; +58 K) in 18 lowest reported temperatures of growth, against 47 K for guessing, and by 267 K (50%; +255 K) in 8 of decomposition, or 126 K (24%; +37 K) with graphite, against 86 K. Temperatures outside 50 to 650 °C count as those ends, and without graphite 9 of the 15 precursors didn't decompose below 650 °C. Most of the processes that grew the metal burn the ligands of Ru, Rh or Ir, and none confirms the model's growth from a chloride, or of a silicide or an aluminide. The model also missed our pass mark on published processes for Co, Cu, Ni, Pt, W and four nitrides, with no silicide or aluminide among them. They were listed beforehand, but the model was then changed after runs on closely related cycles, and a few weren't calculated. In rev-vdW-DF2 it grew the metal in 13 of 15 that did (7 if every adsorbate crowds every other, and 4 in RPBE), though two of those were only a Cu precursor's own decomposition. The count stayed at 13 until more of nitrogen's steps were added, which made it 14, but that came after these results had been seen, so the gain is no test. It grew the metal in just 2 of 12 more that had been set aside as poorer tests. It grew a conducting nitride in 2 of 10 that did, and only from 450 °C. Of 28 that gave an oxide, another nitride or nothing, it wrongly grew the conductor in 11 (4 with that crowding), and nothing in 14. With O₂ or O₃ as the only co-reactant, all 12 processes of Co, Cu, Ni and W really gave oxides, but it gave the metal in 7. It was off by a mean 122 K (23% of the absolute temperature; +89 K with its sign) in 11 lowest reported temperatures of growth, most of all on the nitrides, against 79 K for guessing their median. In 11 temperatures of decomposition, many only bounds and none on Cu or Ni, it was off by 264 K (51%; +264 K), or 135 K (26%; +84 K) with graphite, against 66 K. Those figures count as 650 °C the 2 that didn't grow below that, and the 7 that didn't decompose (1 with graphite)."], "members": [{"member": "(CH3)2NNH2", "note": "As the precursor lands, a ligand already lets go of much of its hold on the metal, so its binding includes that, and its first barriers aren't those of the whole molecule. Whether a search finds such a form is partly chance, and can make similar precursors' binding differ by over 2 eV. The precursor's carbon has no sink in the model's main runs, so any that stays shuts the face, and limits the growth by assumption. A lack of deposition by the precursor alone, or a window's upper end, is therefore no sign that it's stable. In the other limit, if its carbon can also become graphite with no barrier, which may be too easy, the precursor alone first goes on depositing at 150 °C in rev-vdW-DF2. Only bare C atoms and chains become graphite, so any other fragments can jam the face, and delay that by over 100 K.", "rev-vdW-DF2": 0.0, "r²SCAN+rVV10": 0.0, "optB88-vdW": 0.0, "RPBE": 0.0}, {"member": "(CH3)3CNH2", "note": "As the precursor lands, a ligand already lets go of much of its hold on the metal, so its binding includes that, and its first barriers aren't those of the whole molecule. Whether a search finds such a form is partly chance, and can make similar precursors' binding differ by over 2 eV. The precursor's carbon has no sink in the model's main runs, so any that stays shuts the face, and limits the growth by assumption. A lack of deposition by the precursor alone, or a window's upper end, is therefore no sign that it's stable. In the other limit, if its carbon can also become graphite with no barrier, which may be too easy, the precursor alone first goes on depositing at 150 °C in rev-vdW-DF2. Only bare C atoms and chains become graphite, so any other fragments can jam the face, and delay that by over 100 K.", "rev-vdW-DF2": 0.0, "r²SCAN+rVV10": 0.0, "optB88-vdW": 0.0, "RPBE": 0.0}, {"member": "CH3CH(CH3)OH", "note": "As the precursor lands, a ligand already lets go of much of its hold on the metal, so its binding includes that, and its first barriers aren't those of the whole molecule. Whether a search finds such a form is partly chance, and can make similar precursors' binding differ by over 2 eV. The precursor's carbon has no sink in the model's main runs, so any that stays shuts the face, and limits the growth by assumption. A lack of deposition by the precursor alone, or a window's upper end, is therefore no sign that it's stable. In the other limit, if its carbon can also become graphite with no barrier, which may be too easy, the precursor alone first goes on depositing at 150 °C in rev-vdW-DF2. Only bare C atoms and chains become graphite, so any other fragments can jam the face, and delay that by over 100 K.", "rev-vdW-DF2": 0.0, "r²SCAN+rVV10": 0.0, "optB88-vdW": 0.0, "RPBE": 0.0}, {"member": "CH3CH2I and then H2", "note": "As the precursor lands, a ligand already lets go of much of its hold on the metal, so its binding includes that, and its first barriers aren't those of the whole molecule. Whether a search finds such a form is partly chance, and can make similar precursors' binding differ by over 2 eV. The precursor's carbon has no sink in the model's main runs, so any that stays shuts the face, and limits the growth by assumption. A lack of deposition by the precursor alone, or a window's upper end, is therefore no sign that it's stable. In the other limit, if its carbon can also become graphite with no barrier, which may be too easy, the precursor alone first goes on depositing at 150 °C in rev-vdW-DF2. Only bare C atoms and chains become graphite, so any other fragments can jam the face, and delay that by over 100 K.", "rev-vdW-DF2": 0.0, "r²SCAN+rVV10": 0.0, "optB88-vdW": 0.0, "RPBE": 0.0}, {"member": "CH3CH2OH", "note": "As the precursor lands, a ligand already lets go of much of its hold on the metal, so its binding includes that, and its first barriers aren't those of the whole molecule. Whether a search finds such a form is partly chance, and can make similar precursors' binding differ by over 2 eV. The precursor's carbon has no sink in the model's main runs, so any that stays shuts the face, and limits the growth by assumption. A lack of deposition by the precursor alone, or a window's upper end, is therefore no sign that it's stable. In the other limit, if its carbon can also become graphite with no barrier, which may be too easy, the precursor alone first goes on depositing at 150 °C in rev-vdW-DF2. Only bare C atoms and chains become graphite, so any other fragments can jam the face, and delay that by over 100 K.", "rev-vdW-DF2": 0.0, "r²SCAN+rVV10": 0.0, "optB88-vdW": 0.0, "RPBE": 0.0}, {"member": "CH3OH", "note": "As the precursor lands, a ligand already lets go of much of its hold on the metal, so its binding includes that, and its first barriers aren't those of the whole molecule. Whether a search finds such a form is partly chance, and can make similar precursors' binding differ by over 2 eV. The precursor's carbon has no sink in the model's main runs, so any that stays shuts the face, and limits the growth by assumption. A lack of deposition by the precursor alone, or a window's upper end, is therefore no sign that it's stable. In the other limit, if its carbon can also become graphite with no barrier, which may be too easy, the precursor alone first goes on depositing at 150 °C in rev-vdW-DF2. Only bare C atoms and chains become graphite, so any other fragments can jam the face, and delay that by over 100 K.", "rev-vdW-DF2": 0.0, "r²SCAN+rVV10": 0.0, "optB88-vdW": 0.0, "RPBE": 0.0}, {"member": "H2", "note": "As the precursor lands, a ligand already lets go of much of its hold on the metal, so its binding includes that, and its first barriers aren't those of the whole molecule. Whether a search finds such a form is partly chance, and can make similar precursors' binding differ by over 2 eV. The precursor's carbon has no sink in the model's main runs, so any that stays shuts the face, and limits the growth by assumption. A lack of deposition by the precursor alone, or a window's upper end, is therefore no sign that it's stable. In the other limit, if its carbon can also become graphite with no barrier, which may be too easy, the precursor alone first goes on depositing at 150 °C in rev-vdW-DF2. Only bare C atoms and chains become graphite, so any other fragments can jam the face, and delay that by over 100 K.", "rev-vdW-DF2": 0.0, "r²SCAN+rVV10": 0.0, "optB88-vdW": 0.0, "RPBE": 0.0}, {"member": "H2O", "note": "As the precursor lands, a ligand already lets go of much of its hold on the metal, so its binding includes that, and its first barriers aren't those of the whole molecule. Whether a search finds such a form is partly chance, and can make similar precursors' binding differ by over 2 eV. The precursor's carbon has no sink in the model's main runs, so any that stays shuts the face, and limits the growth by assumption. A lack of deposition by the precursor alone, or a window's upper end, is therefore no sign that it's stable. In the other limit, if its carbon can also become graphite with no barrier, which may be too easy, the precursor alone first goes on depositing at 150 °C in rev-vdW-DF2. Only bare C atoms and chains become graphite, so any other fragments can jam the face, and delay that by over 100 K. At 350 to 400 °C in optB88-vdW the cycles don't settle, but swing, and their mean is given. Such swings need the model's uniform layer, and may not be real. Near or below the simulated amounts of O*, DFT's layers rebuild the face or react, so their saturation is unsure, and a real face may go on reacting.", "rev-vdW-DF2": 0.0, "r²SCAN+rVV10": 0.0, "optB88-vdW": 0.0, "RPBE": 0.0}, {"member": "H2O2", "note": "With shared crowding, 0 K. The precursor's own deposition leaves 0 K of rev-vdW-DF2's window if its carbon can also become graphite with no barrier. At 350 °C rev-vdW-DF2 favours solid C after WH2Cp2, by 1.22 eV an atom; and W17O47 after H2O2, by 1.54 eV an atom. The model keeps such atoms on top, for another dose to remove, so a real film may be less pure, or that solid. As the precursor lands, a ligand already lets go of much of its hold on the metal, so its binding includes that, and its first barriers aren't those of the whole molecule. Whether a search finds such a form is partly chance, and can make similar precursors' binding differ by over 2 eV. The precursor's carbon has no sink in the model's main runs, so any that stays shuts the face, and limits the growth by assumption. A lack of deposition by the precursor alone, or a window's upper end, is therefore no sign that it's stable. In the other limit, if its carbon can also become graphite with no barrier, which may be too easy, the precursor alone first goes on depositing at 150 °C in rev-vdW-DF2. Only bare C atoms and chains become graphite, so any other fragments can jam the face, and delay that by over 100 K. Near or below the simulated amounts of O*, DFT's layers rebuild the face or react, so their saturation is unsure, and a real face may go on reacting.", "rev-vdW-DF2": 125.0, "r²SCAN+rVV10": 25.0, "optB88-vdW": 100.0, "RPBE": 100.0}, {"member": "HCHO", "note": "As the precursor lands, a ligand already lets go of much of its hold on the metal, so its binding includes that, and its first barriers aren't those of the whole molecule. Whether a search finds such a form is partly chance, and can make similar precursors' binding differ by over 2 eV. The precursor's carbon has no sink in the model's main runs, so any that stays shuts the face, and limits the growth by assumption. A lack of deposition by the precursor alone, or a window's upper end, is therefore no sign that it's stable. In the other limit, if its carbon can also become graphite with no barrier, which may be too easy, the precursor alone first goes on depositing at 150 °C in rev-vdW-DF2. Only bare C atoms and chains become graphite, so any other fragments can jam the face, and delay that by over 100 K. Near or below the simulated amounts of O*, DFT's layers rebuild the face or react, so their saturation is unsure, and a real face may go on reacting.", "rev-vdW-DF2": 0.0, "r²SCAN+rVV10": 0.0, "optB88-vdW": 0.0, "RPBE": 0.0}, {"member": "HCOOH", "note": "As the precursor lands, a ligand already lets go of much of its hold on the metal, so its binding includes that, and its first barriers aren't those of the whole molecule. Whether a search finds such a form is partly chance, and can make similar precursors' binding differ by over 2 eV. The precursor's carbon has no sink in the model's main runs, so any that stays shuts the face, and limits the growth by assumption. A lack of deposition by the precursor alone, or a window's upper end, is therefore no sign that it's stable. In the other limit, if its carbon can also become graphite with no barrier, which may be too easy, the precursor alone first goes on depositing at 150 °C in rev-vdW-DF2. Only bare C atoms and chains become graphite, so any other fragments can jam the face, and delay that by over 100 K. Near or below the simulated amounts of O*, DFT's layers rebuild the face or react, so their saturation is unsure, and a real face may go on reacting.", "rev-vdW-DF2": 0.0, "r²SCAN+rVV10": 0.0, "optB88-vdW": 0.0, "RPBE": 0.0}, {"member": "HI and then H2", "note": "As the precursor lands, a ligand already lets go of much of its hold on the metal, so its binding includes that, and its first barriers aren't those of the whole molecule. Whether a search finds such a form is partly chance, and can make similar precursors' binding differ by over 2 eV. The precursor's carbon has no sink in the model's main runs, so any that stays shuts the face, and limits the growth by assumption. A lack of deposition by the precursor alone, or a window's upper end, is therefore no sign that it's stable. In the other limit, if its carbon can also become graphite with no barrier, which may be too easy, the precursor alone first goes on depositing at 150 °C in rev-vdW-DF2. Only bare C atoms and chains become graphite, so any other fragments can jam the face, and delay that by over 100 K.", "rev-vdW-DF2": 0.0, "r²SCAN+rVV10": 0.0, "optB88-vdW": 0.0, "RPBE": 0.0}, {"member": "N2H4", "note": "As the precursor lands, a ligand already lets go of much of its hold on the metal, so its binding includes that, and its first barriers aren't those of the whole molecule. Whether a search finds such a form is partly chance, and can make similar precursors' binding differ by over 2 eV. The precursor's carbon has no sink in the model's main runs, so any that stays shuts the face, and limits the growth by assumption. A lack of deposition by the precursor alone, or a window's upper end, is therefore no sign that it's stable. In the other limit, if its carbon can also become graphite with no barrier, which may be too easy, the precursor alone first goes on depositing at 150 °C in rev-vdW-DF2. Only bare C atoms and chains become graphite, so any other fragments can jam the face, and delay that by over 100 K. Near or below the simulated amounts of NH* and N*, DFT's layers rebuild the face or react, so their saturation is unsure, and a real face may go on reacting.", "rev-vdW-DF2": 0.0, "r²SCAN+rVV10": 0.0, "optB88-vdW": 0.0, "RPBE": 0.0}, {"member": "N2O", "note": "With shared crowding, 0 K. The precursor's own deposition leaves 0 K of rev-vdW-DF2's window if its carbon can also become graphite with no barrier. At 350 °C rev-vdW-DF2 favours solid C after WH2Cp2, by 1.22 eV an atom; and W17O47 after N2O, by 1.70 eV an atom. The model keeps such atoms on top, for another dose to remove, so a real film may be less pure, or that solid. As the precursor lands, a ligand already lets go of much of its hold on the metal, so its binding includes that, and its first barriers aren't those of the whole molecule. Whether a search finds such a form is partly chance, and can make similar precursors' binding differ by over 2 eV. The precursor's carbon has no sink in the model's main runs, so any that stays shuts the face, and limits the growth by assumption. A lack of deposition by the precursor alone, or a window's upper end, is therefore no sign that it's stable. In the other limit, if its carbon can also become graphite with no barrier, which may be too easy, the precursor alone first goes on depositing at 150 °C in rev-vdW-DF2. Only bare C atoms and chains become graphite, so any other fragments can jam the face, and delay that by over 100 K. Near or below the simulated amounts of O*, DFT's layers rebuild the face or react, so their saturation is unsure, and a real face may go on reacting.", "rev-vdW-DF2": 125.0, "r²SCAN+rVV10": 25.0, "optB88-vdW": 100.0, "RPBE": 100.0}, {"member": "NH3", "note": "As the precursor lands, a ligand already lets go of much of its hold on the metal, so its binding includes that, and its first barriers aren't those of the whole molecule. Whether a search finds such a form is partly chance, and can make similar precursors' binding differ by over 2 eV. The precursor's carbon has no sink in the model's main runs, so any that stays shuts the face, and limits the growth by assumption. A lack of deposition by the precursor alone, or a window's upper end, is therefore no sign that it's stable. In the other limit, if its carbon can also become graphite with no barrier, which may be too easy, the precursor alone first goes on depositing at 150 °C in rev-vdW-DF2. Only bare C atoms and chains become graphite, so any other fragments can jam the face, and delay that by over 100 K. Near or below the simulated amounts of NH* and N*, DFT's layers rebuild the face or react, so their saturation is unsure, and a real face may go on reacting.", "rev-vdW-DF2": 0.0, "r²SCAN+rVV10": 0.0, "optB88-vdW": 0.0, "RPBE": 0.0}, {"member": "NH3 and then H2", "note": "As the precursor lands, a ligand already lets go of much of its hold on the metal, so its binding includes that, and its first barriers aren't those of the whole molecule. Whether a search finds such a form is partly chance, and can make similar precursors' binding differ by over 2 eV. The precursor's carbon has no sink in the model's main runs, so any that stays shuts the face, and limits the growth by assumption. A lack of deposition by the precursor alone, or a window's upper end, is therefore no sign that it's stable. In the other limit, if its carbon can also become graphite with no barrier, which may be too easy, the precursor alone first goes on depositing at 150 °C in rev-vdW-DF2. Only bare C atoms and chains become graphite, so any other fragments can jam the face, and delay that by over 100 K. Near or below the simulated amounts of NH* and N*, DFT's layers rebuild the face or react, so their saturation is unsure, and a real face may go on reacting.", "rev-vdW-DF2": 0.0, "r²SCAN+rVV10": 0.0, "optB88-vdW": 0.0, "RPBE": 0.0}, {"member": "O2", "note": "With shared crowding, 0 K. The precursor's own deposition leaves 0 K of rev-vdW-DF2's window if its carbon can also become graphite with no barrier. At 350 °C rev-vdW-DF2 favours solid C after WH2Cp2, by 1.22 eV an atom; and W17O47 after O2, by 1.70 eV an atom. The model keeps such atoms on top, for another dose to remove, so a real film may be less pure, or that solid. With O2 or O3 alone, all 12 checked published processes of Co, Cu, Ni and W gave oxides, which can't grow in these cycles, so the growth of metallic W is probably false. As the precursor lands, a ligand already lets go of much of its hold on the metal, so its binding includes that, and its first barriers aren't those of the whole molecule. Whether a search finds such a form is partly chance, and can make similar precursors' binding differ by over 2 eV. The precursor's carbon has no sink in the model's main runs, so any that stays shuts the face, and limits the growth by assumption. A lack of deposition by the precursor alone, or a window's upper end, is therefore no sign that it's stable. In the other limit, if its carbon can also become graphite with no barrier, which may be too easy, the precursor alone first goes on depositing at 150 °C in rev-vdW-DF2. Only bare C atoms and chains become graphite, so any other fragments can jam the face, and delay that by over 100 K. Near or below the simulated amounts of O*, DFT's layers rebuild the face or react, so their saturation is unsure, and a real face may go on reacting.", "rev-vdW-DF2": 125.0, "r²SCAN+rVV10": 25.0, "optB88-vdW": 100.0, "RPBE": 100.0}, {"member": "O2 and then CH3OH", "note": "With shared crowding, 0 K. The precursor's own deposition leaves 25 K of rev-vdW-DF2's window if its carbon can also become graphite with no barrier. At 175 °C rev-vdW-DF2 favours solid C after WH2Cp2, by 0.80 eV an atom; and W17O47 after O2, by 1.86 eV an atom; and WC after CH3OH, by 0.35 eV an atom. The model keeps such atoms on top, for another dose to remove, so a real film may be less pure, or that solid. As the precursor lands, a ligand already lets go of much of its hold on the metal, so its binding includes that, and its first barriers aren't those of the whole molecule. Whether a search finds such a form is partly chance, and can make similar precursors' binding differ by over 2 eV. The precursor's carbon has no sink in the model's main runs, so any that stays shuts the face, and limits the growth by assumption. A lack of deposition by the precursor alone, or a window's upper end, is therefore no sign that it's stable. In the other limit, if its carbon can also become graphite with no barrier, which may be too easy, the precursor alone first goes on depositing at 150 °C in rev-vdW-DF2. Only bare C atoms and chains become graphite, so any other fragments can jam the face, and delay that by over 100 K. Near or below the simulated amounts of O*, DFT's layers rebuild the face or react, so their saturation is unsure, and a real face may go on reacting.", "rev-vdW-DF2": 100.0, "r²SCAN+rVV10": 125.0, "optB88-vdW": 0.0, "RPBE": 300.0}, {"member": "O2 and then H2", "note": "With shared crowding, 0 K. The precursor's own deposition leaves 0 K of rev-vdW-DF2's window if its carbon can also become graphite with no barrier. At 350 °C rev-vdW-DF2 favours solid C after WH2Cp2, by 1.41 eV an atom; and W17O47 after O2, by 1.70 eV an atom; and W17O47 after H2, by 0.49 eV an atom. The model keeps such atoms on top, for another dose to remove, so a real film may be less pure, or that solid. As the precursor lands, a ligand already lets go of much of its hold on the metal, so its binding includes that, and its first barriers aren't those of the whole molecule. Whether a search finds such a form is partly chance, and can make similar precursors' binding differ by over 2 eV. The precursor's carbon has no sink in the model's main runs, so any that stays shuts the face, and limits the growth by assumption. A lack of deposition by the precursor alone, or a window's upper end, is therefore no sign that it's stable. In the other limit, if its carbon can also become graphite with no barrier, which may be too easy, the precursor alone first goes on depositing at 150 °C in rev-vdW-DF2. Only bare C atoms and chains become graphite, so any other fragments can jam the face, and delay that by over 100 K. Near or below the simulated amounts of O*, DFT's layers rebuild the face or react, so their saturation is unsure, and a real face may go on reacting.", "rev-vdW-DF2": 125.0, "r²SCAN+rVV10": 50.0, "optB88-vdW": 125.0, "RPBE": 100.0}, {"member": "O2 and then NH3", "note": "With shared crowding, 0 K. The precursor's own deposition leaves 0 K of rev-vdW-DF2's window if its carbon can also become graphite with no barrier. At 350 °C rev-vdW-DF2 favours solid C after WH2Cp2, by 1.22 eV an atom; and W17O47 after O2, by 1.70 eV an atom; and W17O47 after NH3, by 1.40 eV an atom. The model keeps such atoms on top, for another dose to remove, so a real film may be less pure, or that solid. As the precursor lands, a ligand already lets go of much of its hold on the metal, so its binding includes that, and its first barriers aren't those of the whole molecule. Whether a search finds such a form is partly chance, and can make similar precursors' binding differ by over 2 eV. The precursor's carbon has no sink in the model's main runs, so any that stays shuts the face, and limits the growth by assumption. A lack of deposition by the precursor alone, or a window's upper end, is therefore no sign that it's stable. In the other limit, if its carbon can also become graphite with no barrier, which may be too easy, the precursor alone first goes on depositing at 150 °C in rev-vdW-DF2. Only bare C atoms and chains become graphite, so any other fragments can jam the face, and delay that by over 100 K. Near or below the simulated amounts of O*, DFT's layers rebuild the face or react, so their saturation is unsure, and a real face may go on reacting.", "rev-vdW-DF2": 125.0, "r²SCAN+rVV10": 25.0, "optB88-vdW": 100.0, "RPBE": 100.0}, {"member": "O3", "note": "With shared crowding, 0 K. The precursor's own deposition leaves 0 K of rev-vdW-DF2's window if its carbon can also become graphite with no barrier. At 350 °C rev-vdW-DF2 favours solid C after WH2Cp2, by 1.22 eV an atom; and W17O47 after O3, by 1.85 eV an atom. The model keeps such atoms on top, for another dose to remove, so a real film may be less pure, or that solid. With O2 or O3 alone, all 12 checked published processes of Co, Cu, Ni and W gave oxides, which can't grow in these cycles, so the growth of metallic W is probably false. As the precursor lands, a ligand already lets go of much of its hold on the metal, so its binding includes that, and its first barriers aren't those of the whole molecule. Whether a search finds such a form is partly chance, and can make similar precursors' binding differ by over 2 eV. The precursor's carbon has no sink in the model's main runs, so any that stays shuts the face, and limits the growth by assumption. A lack of deposition by the precursor alone, or a window's upper end, is therefore no sign that it's stable. In the other limit, if its carbon can also become graphite with no barrier, which may be too easy, the precursor alone first goes on depositing at 150 °C in rev-vdW-DF2. Only bare C atoms and chains become graphite, so any other fragments can jam the face, and delay that by over 100 K. Near or below the simulated amounts of O*, DFT's layers rebuild the face or react, so their saturation is unsure, and a real face may go on reacting.", "rev-vdW-DF2": 125.0, "r²SCAN+rVV10": 25.0, "optB88-vdW": 100.0, "RPBE": 100.0}, {"member": "O3 and then H2", "note": "With shared crowding, 0 K. The precursor's own deposition leaves 0 K of rev-vdW-DF2's window if its carbon can also become graphite with no barrier. At 350 °C rev-vdW-DF2 favours solid C after WH2Cp2, by 1.41 eV an atom; and W17O47 after O3, by 1.85 eV an atom; and W17O47 after H2, by 0.49 eV an atom. The model keeps such atoms on top, for another dose to remove, so a real film may be less pure, or that solid. As the precursor lands, a ligand already lets go of much of its hold on the metal, so its binding includes that, and its first barriers aren't those of the whole molecule. Whether a search finds such a form is partly chance, and can make similar precursors' binding differ by over 2 eV. The precursor's carbon has no sink in the model's main runs, so any that stays shuts the face, and limits the growth by assumption. A lack of deposition by the precursor alone, or a window's upper end, is therefore no sign that it's stable. In the other limit, if its carbon can also become graphite with no barrier, which may be too easy, the precursor alone first goes on depositing at 150 °C in rev-vdW-DF2. Only bare C atoms and chains become graphite, so any other fragments can jam the face, and delay that by over 100 K. Near or below the simulated amounts of O*, DFT's layers rebuild the face or react, so their saturation is unsure, and a real face may go on reacting.", "rev-vdW-DF2": 125.0, "r²SCAN+rVV10": 50.0, "optB88-vdW": 125.0, "RPBE": 100.0}, {"member": "chd", "note": "As the precursor lands, a ligand already lets go of much of its hold on the metal, so its binding includes that, and its first barriers aren't those of the whole molecule. Whether a search finds such a form is partly chance, and can make similar precursors' binding differ by over 2 eV. The precursor's carbon has no sink in the model's main runs, so any that stays shuts the face, and limits the growth by assumption. A lack of deposition by the precursor alone, or a window's upper end, is therefore no sign that it's stable. In the other limit, if its carbon can also become graphite with no barrier, which may be too easy, the precursor alone first goes on depositing at 150 °C in rev-vdW-DF2. Only bare C atoms and chains become graphite, so any other fragments can jam the face, and delay that by over 100 K.", "rev-vdW-DF2": 0.0, "r²SCAN+rVV10": 0.0, "optB88-vdW": 0.0, "RPBE": 0.0}], "agreement": {"margin": 25.0, "all methods but RPBE": {"on_each_member's_sign": {"agree": 2, "disagree": 0, "too_close_to_tell": 21}, "on_each_pair's_order": {"agree": 30, "disagree": 7, "too_close_to_tell": 216}}, "all methods": {"on_each_member's_sign": {"agree": 2, "disagree": 0, "too_close_to_tell": 21}, "on_each_pair's_order": {"agree": 30, "disagree": 7, "too_close_to_tell": 216}}, "r²SCAN+rVV10 against rev-vdW-DF2": {"on_each_member's_sign": {"agree": 3, "disagree": 0, "too_close_to_tell": 20}, "on_each_pair's_order": {"agree": 45, "disagree": 0, "too_close_to_tell": 208}, "mean_difference": -27.2, "mean_absolute_difference_as_percent_of_the_mean_size": 69.2, "mean_absolute_difference_in_changes_between_members_as_percent_of_their_mean_size": 75.7}, "optB88-vdW against rev-vdW-DF2": {"on_each_member's_sign": {"agree": 7, "disagree": 0, "too_close_to_tell": 16}, "on_each_pair's_order": {"agree": 105, "disagree": 0, "too_close_to_tell": 148}, "mean_difference": -9.78, "mean_absolute_difference_as_percent_of_the_mean_size": 23.1, "mean_absolute_difference_in_changes_between_members_as_percent_of_their_mean_size": 28.4}, "RPBE against rev-vdW-DF2": {"on_each_member's_sign": {"agree": 8, "disagree": 0, "too_close_to_tell": 15}, "on_each_pair's_order": {"agree": 120, "disagree": 0, "too_close_to_tell": 133}, "mean_difference": 1.09, "mean_absolute_difference_as_percent_of_the_mean_size": 38.5, "mean_absolute_difference_in_changes_between_members_as_percent_of_their_mean_size": 48.6}}}]}